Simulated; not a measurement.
{"formula": "Sr2NAt", "space_group": "R-3m", "property": "Bader charges", "method": {"name": "r²SCAN+rVV10, with Bader's analysis of the density", "program": "our DFT code", "known_error": "In our tests on over 100 crystals, our DFT code's and VASP's mean charges of an element differed by 0.01 e in the median, and by about 0.3 e at most, in perchlorates, where our DFT code's match a calculation with all the electrons."}, "notes": ["A Bader charge is not an oxidation state: in a salt it's usually smaller, and in an alloy it also counts how the atoms share the space.", "Our own script averages the atoms' charges, and gives any maximum of the density on a bond between two like atoms of a non-metal or metalloid to those atoms.", "The values leave out spin–orbit coupling.", "The remaining notes are on the crystal's structure and ground state.", "Nearly all the compounds of At from which the hull is built are copies of like elements' compounds, so a missing competing phase is likelier than usual.", "Spin–orbit coupling, left out unless a result names it, is strong in At. In our r²SCAN tests it raised four astatides' formation energies by 0.2 eV per At atom, lowered KAtF₄'s by as much, and narrowed the astatides' gaps by up to 0.9 eV.", "The gap in r²SCAN+rVV10 is typically 20 to 30% too narrow, by our tests.", "With spin–orbit coupling a gap in r²SCAN+rVV10 is usually too narrow, so it needn't be nearer the real one than the gap without."], "values": {"mean_charges_e": {"Sr": 1.41, "N": -2.02, "At": -0.8}, "mean_basin_volumes_Å3": {"Sr": 19.8, "N": 24.4, "At": 46.6}}, "structure": {"cell": {"a": 4.03, "c": 23.594}, "sites": [["Sr", "6c", 0, 0, 0.2781], ["N", "3a", 0, 0, 0], ["At", "3b", 0, 0, 0.5]], "relaxed_in": "r²SCAN+rVV10", "starting_structure": "a guess, made by putting other elements into another crystal's structure, with its cell estimated from like compounds, by learned potentials and a fit to DFT's volumes"}, "ground_state": {"method": "r²SCAN+rVV10", "program": "our DFT code", "energy_above_hull_meV_per_atom": 0, "magnetic_order": "none"}, "run_times": {"this_property": ["Our DFT code, r²SCAN+rVV10 single point with Bader charges (4 atoms, 392 k-points): 27 s on 4 vCPUs (Intel Xeon)."]}}